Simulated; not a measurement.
{"material": "P4₂/mnm MgSb₂O₆(001) on I-42d AgGaTe₂(101)", "family": "junctions of semiconductors and insulators", "design": {"substrate": "AgGaTe2", "film": "MgSb2O6", "fit": 1}, "method": "One abrupt interface between two stoichiometric slabs in vacuum, at 0 K, with the film strained to the substrate. Indices are on the axes of each space group's standard setting. Each crystal was relaxed beforehand in r²SCAN+rVV10 in VASP. The learned potential PET-MAD ranked its faces and endings, and with D3 chose the arrangement, and but for magnetic metals and some other magnets set the film's thinning and inner displacements and each slab's far face, which DFT holds as they are. r²SCAN+rVV10 in our DFT code (PAW, 480 eV, dipole correction) relaxed up to 6 Å on each side of the interface, and the same atoms of each slab alone, for up to three pairs of endings. The values are those of the pair with the highest work of separation less the cost of its two cuts, which is the potential's less what the bare slabs gain in DFT. Band edges are those of the unstrained bulk crystals in HSE06, plus any spin–orbit shift from r²SCAN in VASP, lined up by the atoms' potentials in each slab's middle, and followed to the interface along any field there.", "check_against_measurements": {"summary": "The valence offsets were compared with published measurements on 103 pairs, whatever face was measured, and the conduction offsets on 40, many of them derived from measured gaps. They were 0.91 and 0.93 eV off (root mean square). Half of the valence offsets were within 0.38 eV, but 19 missed by over 1 eV, and the worst by 3.9 eV. Sorted afterwards, those with a face that is said to be made neutral by a partly filled plane, or with a warning of a field, did no better than predicting no change, and those with a gap of over 6 eV were about 1.2 eV off. The work and the dipole are unchecked. About a fifth of the library was added after this comparison: most of its magnets, ordered alloys and semimetals, every crystal of over 24 atoms, and those with Pr, Nd or a noble gas.", "properties": {"valence offset": {"bar": "missed, with a mean error in a change of 0.92 eV, against a bar of 0.35 and 1.76 for predicting no change", "least_change_taken_as_resolved": "0.95 eV"}, "conduction offset": {"bar": "missed, with a mean error in a change of 0.70 eV, against a bar of 0.35 and 1.42 for predicting no change", "least_change_taken_as_resolved": "0.95 eV"}}}, "known_limit": "Our DFT code often warns that a k-mesh, which is shifted off Γ, lacks the crystal's symmetry. For 107 bulk crystals with that warning, the HSE06 gaps were within 0.1 eV of VASP's. Its effect on the slabs is untested.", "warnings": ["Nothing tests how far the two crystals would react in time, or whether this interface could be grown. Other faces, endings or oxygen contents can give very different values."], "caution": "Some of these results are doubtful; see the notes after them.", "substrate": {"formula": "AgGaTe2", "space_group": "I-42d", "lattice_lengths_A": [6.32, 6.32, 12.068], "face": "(101)", "cells_in_the_ending": 1, "outer_planes_before_relaxing": "Te, Ga at 0.6 Å, Te at 1.3 Å, Ga at 2.0 Å", "on_the_relaxed_bare_face": "each element's outermost atom lies at a depth of 0.0 Å for Te, 1.2 Å for Ga and 3.2 Å for Ag", "hse06_gap_eV": 1.06, "r2scan_rvv10_gap_without_spin_orbit_coupling_eV": 0.77, "spin_orbit_coupling_included": true, "bare_ionisation_energy_eV": 5.22, "bare_electron_affinity_eV": 4.16}, "film": {"formula": "MgSb2O6", "space_group": "P4_2/mnm", "lattice_lengths_A": [4.65, 4.65, 9.254], "face": "(001)", "cells_in_the_ending": 1, "outer_planes_before_relaxing": "SbO₂, MgO₂ at 1.6 Å", "on_the_relaxed_bare_face": "each element's outermost atom lies at a depth of 0.0 Å for O, 1.3 Å for Sb and 2.6 Å for Mg", "note": "The lattice lengths are the unstrained crystal's, and the bare levels the strained film's.", "hse06_gap_eV": 3.27, "r2scan_rvv10_gap_without_spin_orbit_coupling_eV": 2.16, "spin_orbit_coupling_included": true, "bare_ionisation_energy_eV": 8.78, "bare_electron_affinity_eV": 5.5}, "fit": "4 cells of MgSb₂O₆(001) on 2 of AgGaTe₂(101), with [110] along [010], in 86.1 Å² and 208 atoms; the film is strained by +3.6% and −3.9% in the plane and +0.6% along its normal", "values": {"valence_offset_eV": -2.13, "conduction_offset_eV": 0.08, "work_of_separation_J_per_m2": 1.42, "shortest_distance_across_A": 1.86, "interface_dipole_eV": 1.42, "alignment": "between types I and II, as the two conduction edges are nearly level"}, "standard_errors": {}, "definitions": {"valence_offset_eV": "The film's valence edge less the substrate's.", "conduction_offset_eV": "The film's conduction edge less the substrate's.", "work_of_separation_J_per_m2": "The energy to part the interface into two relaxed slabs, with the film still strained.", "shortest_distance_across_A": "The shortest distance between an atom of the substrate and one of the film.", "interface_dipole_eV": "How far joining raises the film's levels against the substrate's, from where a common vacuum level puts them."}, "search": ["the learned potential PET-MAD, with D3's dispersion, relaxed 32 placings of 2 pairs of endings, and has a work of separation of 1.35 J/m² for this one", "AgGaTe₂ ends, before relaxing and in one cell of its face, in Te, Ga at 0.6 Å, Te at 1.3 Å, Ga at 2.0 Å", "MgSb₂O₆ ends, before relaxing and in one cell of its face, in SbO₂, MgO₂ at 1.6 Å"], "other_endings": ["in the same DFT with AgGaTe₂ ending in Ag, Te at 0.7 Å, Ag at 1.4 Å, Te at 2.2 Å, which ranks 0.52 J/m² behind: valence offset −2.07 eV, conduction offset +0.15 eV, dipole +1.60 eV and work of separation 0.89 J/m², with a bare ionisation energy of 5.11 eV for AgGaTe₂ and O–Ag nearest across (its joined cell's furthest atom, of O, moved 2.32 Å; less sure, for a field in a slab, a rearranged joined cell, a rearranged bare slab and the start of a reaction or of mixing)"], "bonding": "shortest distance across 1.86 Å (O–Ga, the film's atom first); contacts within 1.17 times their covalent radii and 0.7 Å of both atoms' shortest: O–Ga 4.6 per nm² at 1.86–1.94 Å, O–Te 1.2 per nm² at 2.01 Å, Sb–Te 2.3 per nm² at 2.87–3.01 Å", "structure": {"cell_A": [[6.32, 0.0, 0.0], [0.0, 13.622, 0.0], [0.0, 0.0, 53.76]], "symbols": "Ag Te Ag Te Ga Te Ga Te Ag Te Ag Te Ga Te Ga Te Ag Te Ag Te Ga Te Ga Te Ag Te Ag Te Ga Te Ga Te Ag Te Ag Te Ga Te Ga Te Ag Te Ag Te Ga Te Ga Te Ag Te Ag Te Ga Te Ga Te Ag Te Ag Te Ga Te Ga Te O O Sb Mg O O Sb O O O O Sb Mg O O Sb O O O O Sb Mg O O Sb O O O O Sb Mg O O Sb O O O O Sb Mg O O Sb O O O O Sb Mg O O Sb O O O O Sb Mg O O Sb O O O O Sb Mg O O Sb O O O O Sb Mg O O Sb O O O O Sb Mg O O Sb O O O O Sb Mg O O Sb O O O O Sb Mg O O Sb O O O O Sb Mg O O Sb O O O O Sb Mg O O Sb O O O O Sb Mg O O Sb O O O O Sb Mg O O Sb O O", "substrate_atoms": 64, "positions_from_the_learned_potential_A": [[6.15, 2.56, 7.4], [4.11, 4.02, 6.68], [5.97, 5.41, 8.11], [1.73, 1.2, 8.59], [3.24, 3.36, 9.04], [1.73, 5.39, 9.85], [0.01, 0.7, 10.53], [4.75, 2.71, 11.12], [6.32, 4.83, 11.94], [1.47, 0.09, 12.64], [3.16, 2.15, 13.33], [1.58, 4.28, 14.13], [3.16, 6.29, 14.73], [4.85, 1.55, 15.43], [6.32, 3.62, 16.13], [4.74, 5.64, 16.73], [3.16, 0.95, 17.53], [1.47, 3.02, 18.23], [3.16, 5.09, 18.93], [4.74, 0.4, 19.73], [6.32, 2.41, 20.33], [4.85, 4.48, 21.03], [6.32, 6.55, 21.73], [1.58, 1.76, 22.33], [3.17, 3.88, 23.12], [1.47, 5.96, 23.8], [0.07, 1.24, 24.69], [4.53, 3.19, 25.37], [6.1, 5.2, 25.67], [1.85, 0.41, 26.77], [2.9, 2.54, 27.91], [1.62, 4.8, 27.57], [3.0, 9.37, 7.4], [0.95, 10.84, 6.68], [2.81, 12.22, 8.11], [4.89, 8.01, 8.59], [0.09, 10.17, 9.04], [4.89, 12.2, 9.85], [3.17, 7.51, 10.53], [1.59, 9.52, 11.12], [3.16, 11.64, 11.94], [4.63, 6.9, 12.64], [6.32, 8.97, 13.33], [4.74, 11.09, 14.13], [6.32, 13.1, 14.73], [1.69, 8.36, 15.43], [3.16, 10.43, 16.13], [1.58, 12.45, 16.73], [6.32, 7.76, 17.53], [4.63, 9.83, 18.23], [0.0, 11.9, 18.93], [1.58, 7.21, 19.73], [3.16, 9.22, 20.33], [1.69, 11.29, 21.03], [3.16, 13.36, 21.73], [4.74, 8.57, 22.33], [0.12, 10.63, 23.22], [4.7, 12.78, 23.77], [3.13, 8.13, 24.52], [1.48, 10.07, 25.54], [3.23, 11.9, 25.75], [4.68, 7.19, 26.6], [5.39, 9.01, 28.29], [5.31, 11.48, 27.39], [2.58, 7.34, 47.08], [6.16, 7.34, 47.08], [4.37, 7.34, 46.6], [1.21, 7.34, 45.48], [1.21, 9.42, 45.15], [1.21, 5.25, 45.15], [4.37, 7.34, 43.61], [6.31, 7.33, 43.68], [2.44, 7.34, 43.68], [1.21, 9.38, 42.16], [1.22, 5.3, 42.16], [1.21, 7.34, 42.15], [4.37, 7.34, 40.58], [2.44, 7.36, 40.58], [6.31, 7.32, 40.58], [1.21, 7.34, 39.03], [1.23, 5.29, 38.97], [1.2, 9.38, 38.97], [2.44, 7.36, 37.51], [6.3, 7.32, 37.51], [4.37, 7.34, 37.49], [1.21, 7.34, 35.93], [1.2, 9.47, 35.93], [1.22, 5.2, 35.93], [4.38, 7.34, 34.37], [6.31, 7.26, 34.35], [2.45, 7.43, 34.33], [1.03, 9.37, 32.86], [1.33, 5.29, 32.87], [1.2, 7.31, 32.83], [4.42, 7.41, 31.25], [2.49, 7.59, 31.35], [0.06, 7.16, 31.21], [1.41, 7.42, 29.7], [0.55, 4.66, 29.29], [0.55, 9.18, 29.44], [2.58, 0.53, 47.08], [6.16, 0.52, 47.08], [4.37, 0.53, 46.6], [1.21, 0.53, 45.48], [1.21, 2.61, 45.15], [1.21, 12.06, 45.15], [4.37, 0.52, 43.61], [6.31, 0.52, 43.68], [2.44, 0.53, 43.68], [1.21, 2.56, 42.16], [1.22, 12.11, 42.16], [1.21, 0.53, 42.15], [4.37, 0.53, 40.58], [2.44, 0.55, 40.58], [6.31, 0.51, 40.58], [1.21, 0.53, 39.03], [1.23, 12.11, 38.97], [1.2, 2.57, 38.97], [2.44, 0.55, 37.51], [6.3, 0.51, 37.51], [4.37, 0.52, 37.49], [1.21, 0.52, 35.93], [1.2, 2.66, 35.93], [1.22, 12.01, 35.93], [4.35, 0.53, 34.4], [6.29, 0.57, 34.37], [2.43, 0.5, 34.36], [1.27, 2.52, 32.86], [1.08, 12.09, 32.88], [1.18, 0.48, 32.86], [4.55, 0.44, 31.37], [2.59, 0.46, 31.56], [0.18, 0.42, 31.06], [1.82, 0.15, 29.79], [1.69, 11.8, 29.57], [1.91, 2.1, 29.5], [5.74, 10.74, 47.08], [3.0, 10.74, 47.08], [1.21, 10.74, 46.6], [4.37, 10.74, 45.48], [4.37, 12.83, 45.15], [4.37, 8.65, 45.15], [1.21, 10.74, 43.61], [3.15, 10.74, 43.68], [5.6, 10.75, 43.68], [4.36, 12.78, 42.16], [4.38, 8.7, 42.16], [4.37, 10.74, 42.15], [1.21, 10.74, 40.58], [5.6, 10.76, 40.58], [3.15, 10.72, 40.58], [4.37, 10.74, 39.03], [4.39, 8.7, 38.97], [4.36, 12.79, 38.97], [5.6, 10.76, 37.51], [3.14, 10.73, 37.51], [1.21, 10.74, 37.49], [4.37, 10.74, 35.93], [4.36, 12.87, 35.93], [4.38, 8.61, 35.93], [1.18, 10.73, 34.37], [3.12, 10.71, 34.33], [5.57, 10.74, 34.36], [4.46, 12.78, 32.94], [4.47, 8.71, 32.85], [4.36, 10.74, 32.83], [0.96, 10.64, 31.19], [5.35, 11.04, 31.1], [2.93, 10.75, 31.48], [3.76, 11.19, 29.76], [3.9, 9.19, 29.42], [3.82, 13.27, 29.63], [5.74, 3.93, 47.08], [3.0, 3.93, 47.08], [1.21, 3.93, 46.6], [4.37, 3.93, 45.48], [4.37, 6.02, 45.15], [4.37, 1.84, 45.15], [1.21, 3.93, 43.61], [3.15, 3.93, 43.68], [5.6, 3.94, 43.68], [4.36, 5.97, 42.16], [4.38, 1.89, 42.16], [4.37, 3.93, 42.15], [1.21, 3.93, 40.58], [5.6, 3.95, 40.58], [3.15, 3.91, 40.58], [4.37, 3.93, 39.03], [4.39, 1.89, 38.97], [4.36, 5.97, 38.97], [5.6, 3.95, 37.51], [3.14, 3.92, 37.51], [1.21, 3.93, 37.49], [4.37, 3.93, 35.93], [4.36, 6.06, 35.93], [4.38, 1.8, 35.93], [1.23, 3.94, 34.36], [3.16, 3.86, 34.33], [5.62, 3.95, 34.33], [4.37, 5.98, 32.86], [4.47, 1.88, 32.86], [4.39, 3.92, 32.83], [1.42, 3.53, 31.08], [5.8, 3.85, 31.4], [3.34, 4.0, 31.14], [4.87, 4.45, 29.81], [4.55, 3.0, 28.64], [4.32, 6.22, 29.62]], "relaxed_positions_A": [[6.15, 2.56, 7.4], [4.11, 4.02, 6.68], [5.97, 5.41, 8.11], [1.73, 1.2, 8.59], [3.24, 3.36, 9.04], [1.73, 5.39, 9.85], [0.01, 0.7, 10.53], [4.75, 2.71, 11.12], [6.32, 4.83, 11.94], [1.47, 0.09, 12.64], [3.16, 2.15, 13.33], [1.58, 4.28, 14.13], [3.16, 6.29, 14.73], [4.85, 1.55, 15.43], [6.32, 3.62, 16.13], [4.74, 5.64, 16.73], [3.16, 0.95, 17.53], [1.47, 3.02, 18.23], [3.16, 5.09, 18.93], [4.74, 0.4, 19.73], [6.32, 2.41, 20.33], [4.85, 4.48, 21.03], [6.32, 6.55, 21.73], [1.58, 1.76, 22.33], [3.18, 3.87, 23.12], [1.43, 5.91, 23.82], [0.04, 1.21, 24.63], [4.51, 3.14, 25.39], [6.03, 5.19, 25.69], [1.83, 0.39, 26.78], [2.95, 2.55, 27.86], [1.59, 4.79, 27.56], [3.0, 9.37, 7.4], [0.95, 10.84, 6.68], [2.81, 12.22, 8.11], [4.89, 8.01, 8.59], [0.09, 10.17, 9.04], [4.89, 12.2, 9.85], [3.17, 7.51, 10.53], [1.59, 9.52, 11.12], [3.16, 11.64, 11.94], [4.63, 6.9, 12.64], [6.32, 8.97, 13.33], [4.74, 11.09, 14.13], [6.32, 13.1, 14.73], [1.69, 8.36, 15.43], [3.16, 10.43, 16.13], [1.58, 12.45, 16.73], [6.32, 7.76, 17.53], [4.63, 9.83, 18.23], [0.0, 11.9, 18.93], [1.58, 7.21, 19.73], [3.16, 9.22, 20.33], [1.69, 11.29, 21.03], [3.16, 13.36, 21.73], [4.74, 8.57, 22.33], [0.17, 10.6, 23.23], [4.69, 12.73, 23.76], [3.04, 8.1, 24.44], [1.46, 10.05, 25.59], [3.22, 11.9, 25.77], [4.65, 7.22, 26.57], [5.44, 8.97, 28.32], [5.36, 11.41, 27.36], [2.6, 7.36, 47.06], [6.18, 7.36, 47.06], [4.39, 7.36, 46.58], [1.23, 7.36, 45.46], [1.23, 9.45, 45.12], [1.24, 5.27, 45.12], [4.39, 7.36, 43.58], [6.33, 7.36, 43.66], [2.46, 7.37, 43.66], [1.23, 9.4, 42.13], [1.25, 5.32, 42.13], [1.24, 7.36, 42.13], [4.39, 7.36, 40.56], [2.46, 7.38, 40.56], [6.33, 7.34, 40.56], [1.24, 7.36, 39.01], [1.25, 5.32, 38.95], [1.22, 9.4, 38.95], [2.46, 7.38, 37.49], [6.33, 7.35, 37.49], [4.39, 7.36, 37.46], [1.23, 7.36, 35.9], [1.22, 9.49, 35.91], [1.24, 5.23, 35.91], [4.4, 7.36, 34.34], [6.32, 7.31, 34.34], [2.47, 7.46, 34.32], [1.07, 9.39, 32.85], [1.35, 5.33, 32.88], [1.22, 7.33, 32.83], [4.44, 7.55, 31.15], [2.5, 7.57, 31.34], [0.06, 7.18, 31.23], [1.41, 7.38, 29.72], [0.56, 4.62, 29.28], [0.64, 9.17, 29.44], [2.6, 0.55, 47.06], [6.18, 0.55, 47.06], [4.39, 0.55, 46.58], [1.23, 0.55, 45.46], [1.23, 2.64, 45.12], [1.24, 12.08, 45.12], [4.39, 0.55, 43.58], [6.33, 0.55, 43.66], [2.46, 0.56, 43.66], [1.23, 2.59, 42.13], [1.25, 12.13, 42.13], [1.24, 0.55, 42.13], [4.39, 0.55, 40.56], [2.46, 0.57, 40.56], [6.33, 0.53, 40.56], [1.24, 0.55, 39.01], [1.25, 12.13, 38.95], [1.22, 2.59, 38.95], [2.46, 0.57, 37.49], [6.33, 0.54, 37.49], [4.39, 0.55, 37.46], [1.23, 0.55, 35.9], [1.22, 2.68, 35.91], [1.24, 12.04, 35.91], [4.38, 0.56, 34.37], [6.31, 0.59, 34.34], [2.46, 0.53, 34.34], [1.3, 2.54, 32.84], [1.12, 12.12, 32.87], [1.21, 0.51, 32.84], [4.59, 0.46, 31.33], [2.63, 0.49, 31.55], [0.22, 0.46, 31.04], [1.87, 0.16, 29.77], [1.7, 11.82, 29.59], [1.96, 2.1, 29.47], [5.76, 10.77, 47.06], [3.02, 10.77, 47.06], [1.23, 10.77, 46.58], [4.39, 10.77, 45.46], [4.39, 12.86, 45.12], [4.4, 8.68, 45.12], [1.24, 10.77, 43.58], [3.17, 10.76, 43.66], [5.62, 10.77, 43.66], [4.39, 12.81, 42.13], [4.41, 8.73, 42.13], [4.39, 10.77, 42.13], [1.24, 10.77, 40.56], [5.62, 10.79, 40.56], [3.17, 10.75, 40.56], [4.4, 10.77, 39.01], [4.41, 8.72, 38.95], [4.38, 12.81, 38.95], [5.62, 10.79, 37.49], [3.17, 10.75, 37.49], [1.24, 10.77, 37.46], [4.39, 10.77, 35.9], [4.38, 12.9, 35.91], [4.4, 8.63, 35.91], [1.21, 10.76, 34.34], [3.14, 10.74, 34.32], [5.6, 10.76, 34.34], [4.48, 12.81, 32.92], [4.48, 8.75, 32.84], [4.39, 10.77, 32.82], [0.99, 10.66, 31.16], [5.38, 11.06, 31.11], [2.96, 10.75, 31.47], [3.8, 11.17, 29.75], [4.03, 9.11, 29.53], [3.86, 13.27, 29.63], [5.76, 3.96, 47.06], [3.02, 3.95, 47.06], [1.23, 3.96, 46.58], [4.39, 3.96, 45.46], [4.39, 6.04, 45.12], [4.4, 1.87, 45.12], [1.24, 3.96, 43.58], [3.17, 3.95, 43.66], [5.62, 3.96, 43.66], [4.39, 6.0, 42.13], [4.41, 1.92, 42.13], [4.39, 3.96, 42.13], [1.24, 3.96, 40.56], [5.62, 3.98, 40.56], [3.17, 3.94, 40.56], [4.4, 3.96, 39.01], [4.41, 1.91, 38.95], [4.38, 6.0, 38.95], [5.62, 3.98, 37.49], [3.17, 3.94, 37.49], [1.24, 3.96, 37.46], [4.39, 3.95, 35.9], [4.38, 6.09, 35.91], [4.4, 1.82, 35.91], [1.25, 3.96, 34.33], [3.18, 3.88, 34.32], [5.64, 3.97, 34.32], [4.39, 6.0, 32.86], [4.5, 1.92, 32.84], [4.41, 3.96, 32.82], [1.44, 3.48, 31.02], [5.82, 3.88, 31.4], [3.35, 4.04, 31.13], [4.88, 4.47, 29.81], [4.57, 3.01, 28.65], [4.39, 6.24, 29.59]], "largest_force_eV_per_A": 0.047}, "notes_on_the_results": {"warnings": ["The slab of MgSb₂O₆ carries a field, by which its levels are put 0.32 eV higher at the interface than in its middle. The values are less sure for that.", "The joined cell has rearranged, moving an atom of Ga in AgGaTe₂ by 1.4 Å and an atom of O in MgSb₂O₆ by 1.5 Å, and another search could end elsewhere.", "Alone, the slab of MgSb₂O₆ has rearranged, moving an atom of O by 2.0 Å. Its bare levels are that slab's, and the work is measured against it."]}, "run_times": ["structure search with the learned potential PET-MAD and D3 (208 atoms): 859 s on 16 vCPUs (AMD EPYC).", "r²SCAN+rVV10 potentials and edges of a bulk crystal in our DFT code, 2 runs (8 to 18 atoms): 7 to 8 s each on 16 vCPUs (AMD EPYC).", "HSE06 band edges of a bulk crystal in our DFT code, 2 runs (8 to 18 atoms): 8 to 13 s each on 16 vCPUs (AMD EPYC).", "r²SCAN+rVV10 relaxation of a slab in our DFT code, 6 runs (64 to 208 atoms): 113 to 4,799 s each on 16 vCPUs (AMD EPYC, Intel Xeon).", "r²SCAN+rVV10 single point of a slab in our DFT code, 5 runs (64 to 208 atoms): 44 to 911 s each on 16 vCPUs (AMD EPYC, Intel Xeon)."]}